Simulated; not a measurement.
{"series": "Diffusion of Zr along grain boundaries of Mo (bcc)", "what_changes": "the boundary", "about": "These values are gathered from the members' own records, and the series may have further members that aren't given here. A pair of members is compared in the methods that have both. The methods disagree on it if two put it in opposite orders, each by more than any stated margin, and it's otherwise too close to tell if one is within that margin. Signs are counted likewise. A percentage is null where the mean size is within the margin. Agreement between methods doesn't show that they're right.", "quantities": [{"quantity": "activation energy in the easiest direction, in eV", "methods_and_checks": ["r²SCAN forms and saddles in the DFT code, from a learned potential's search, with the other methods as single points on those structures, scaled to their own lattices. They're at 0 K, with one defect in a small periodic cell. Each activation energy counts from the lowest state in its own cell, so a boundary that binds the mover can have a higher one than the crystal and still carry more. H, B, C, N and O were made to travel only as interstitials. This sort missed its lab check, of activation energies in metals. Differences between guests in one metal were off by 0.41 eV, or 148% of their measured size. Differences between metals' self-diffusion were off by 0.50 eV, or 54% of their measured size. Most guests' measurements are of the triple product, which includes segregation, and were compared with the route's top over the guest in the perfect crystal. The median of three of our higher-energy boundaries stood for a polycrystal. Each was taken in its easiest direction, though a real polycrystal needs the harder ones too."], "members": [{"member": "Σ3 (112)[1-10] symmetric tilt boundary", "r²SCAN": 3.99, "PBEsol": 3.86, "RPBE": 3.6}, {"member": "Σ5 (310)[001] symmetric tilt boundary", "note": "For Zr as an interstitial, or on a site beside an interstitial Mo atom, at the boundary: at its highest point along [001] the two sides have sheared by 0.4 Å, which one defect couldn't do to a wide boundary, so that barrier may depend on the cell's width. For Zr as an interstitial, or on a site beside an interstitial Mo atom, at the boundary: its highest hop along [001] moves 6 atoms at once, by 9.8 Å in all, in a cell only 9.3 Å wide, so its barrier may depend on that width.", "r²SCAN": 2.99, "PBEsol": 2.87, "RPBE": 2.82}, {"member": "Σ3 (111)[1-10] symmetric tilt boundary", "r²SCAN": 3.03, "PBEsol": 2.83, "RPBE": 2.72}, {"member": "Σ9 (114)[1-10] symmetric tilt boundary", "note": "For Zr as an interstitial, or on a site beside an interstitial Mo atom, at the boundary: in this narrow cell it can travel through its periodic image, by a closed row of displaced atoms or by leaving a part of itself behind, which is no lone defect's route. Such forms, and the hops whose proposed paths do so, were set aside. ", "r²SCAN": 3.96, "PBEsol": 3.99, "RPBE": 3.67}, {"member": "Σ5 (210)[001] symmetric tilt boundary", "note": "For Zr in place of Mo, with one Mo vacancy, at the boundary: its highest hop along [001] moves 5 atoms at once, by 10.3 Å in all, in a cell only 7.0 Å wide, so its barrier may depend on that width. For Zr as an interstitial, or on a site beside an interstitial Mo atom, at the boundary: in this narrow cell it can travel through its periodic image, by a closed row of displaced atoms or by leaving a part of itself behind, which is no lone defect's route. Such forms, and the hops whose proposed paths do so, were set aside. ", "r²SCAN": 3.3, "PBEsol": 3.32, "RPBE": 3.08}], "agreement": {"margin": 0.05, "all methods": {"on_each_member's_sign": {"agree": 5, "disagree": 0}, "on_each_pair's_order": {"agree": 8, "disagree": 0, "too_close_to_tell": 2}}, "PBEsol against r²SCAN": {"on_each_member's_sign": {"agree": 5, "disagree": 0}, "on_each_pair's_order": {"agree": 8, "disagree": 0, "too_close_to_tell": 2}, "mean_difference": -0.08, "mean_absolute_difference_as_percent_of_the_mean_size": 2.9, "mean_absolute_difference_in_changes_between_members_as_percent_of_their_mean_size": 20.8}, "RPBE against r²SCAN": {"on_each_member's_sign": {"agree": 5, "disagree": 0}, "on_each_pair's_order": {"agree": 8, "disagree": 0, "too_close_to_tell": 2}, "mean_difference": -0.276, "mean_absolute_difference_as_percent_of_the_mean_size": 8.0, "mean_absolute_difference_in_changes_between_members_as_percent_of_their_mean_size": 18.1}}}, {"quantity": "segregation energy of the lowest state, in eV (negative where it's bound)", "methods_and_checks": ["r²SCAN forms and saddles in the DFT code, from a learned potential's search, with the other methods as single points on those structures, scaled to their own lattices. They're at 0 K, with one defect in a small periodic cell. Each activation energy counts from the lowest state in its own cell, so a boundary that binds the mover can have a higher one than the crystal and still carry more. H, B, C, N and O were made to travel only as interstitials. This sort missed its lab check, of activation energies in metals. Differences between guests in one metal were off by 0.41 eV, or 148% of their measured size. Differences between metals' self-diffusion were off by 0.50 eV, or 54% of their measured size. Most guests' measurements are of the triple product, which includes segregation, and were compared with the route's top over the guest in the perfect crystal. The median of three of our higher-energy boundaries stood for a polycrystal. Each was taken in its easiest direction, though a real polycrystal needs the harder ones too."], "members": [{"member": "Σ3 (112)[1-10] symmetric tilt boundary", "r²SCAN": -0.06, "PBEsol": -0.02, "RPBE": -0.04}, {"member": "Σ5 (310)[001] symmetric tilt boundary", "note": "For Zr as an interstitial, or on a site beside an interstitial Mo atom, at the boundary: at its highest point along [001] the two sides have sheared by 0.4 Å, which one defect couldn't do to a wide boundary, so that barrier may depend on the cell's width. For Zr as an interstitial, or on a site beside an interstitial Mo atom, at the boundary: its highest hop along [001] moves 6 atoms at once, by 9.8 Å in all, in a cell only 9.3 Å wide, so its barrier may depend on that width.", "r²SCAN": -0.47, "PBEsol": -0.45, "RPBE": -0.43}, {"member": "Σ3 (111)[1-10] symmetric tilt boundary", "r²SCAN": -0.58, "PBEsol": -0.5, "RPBE": -0.49}, {"member": "Σ9 (114)[1-10] symmetric tilt boundary", "note": "For Zr as an interstitial, or on a site beside an interstitial Mo atom, at the boundary: in this narrow cell it can travel through its periodic image, by a closed row of displaced atoms or by leaving a part of itself behind, which is no lone defect's route. Such forms, and the hops whose proposed paths do so, were set aside. ", "r²SCAN": -1.52, "PBEsol": -1.42, "RPBE": -1.4}, {"member": "Σ5 (210)[001] symmetric tilt boundary", "note": "For Zr in place of Mo, with one Mo vacancy, at the boundary: its highest hop along [001] moves 5 atoms at once, by 10.3 Å in all, in a cell only 7.0 Å wide, so its barrier may depend on that width. For Zr as an interstitial, or on a site beside an interstitial Mo atom, at the boundary: in this narrow cell it can travel through its periodic image, by a closed row of displaced atoms or by leaving a part of itself behind, which is no lone defect's route. Such forms, and the hops whose proposed paths do so, were set aside. ", "r²SCAN": -0.73, "PBEsol": -0.66, "RPBE": -0.65}], "agreement": {"margin": 0.05, "all methods": {"on_each_member's_sign": {"agree": 4, "disagree": 0, "too_close_to_tell": 1}, "on_each_pair's_order": {"agree": 9, "disagree": 0, "too_close_to_tell": 1}}, "PBEsol against r²SCAN": {"on_each_member's_sign": {"agree": 4, "disagree": 0, "too_close_to_tell": 1}, "on_each_pair's_order": {"agree": 9, "disagree": 0, "too_close_to_tell": 1}, "mean_difference": 0.062, "mean_absolute_difference_as_percent_of_the_mean_size": 9.2, "mean_absolute_difference_in_changes_between_members_as_percent_of_their_mean_size": 6.3}, "RPBE against r²SCAN": {"on_each_member's_sign": {"agree": 4, "disagree": 0, "too_close_to_tell": 1}, "on_each_pair's_order": {"agree": 10, "disagree": 0}, "mean_difference": 0.07, "mean_absolute_difference_as_percent_of_the_mean_size": 10.4, "mean_absolute_difference_in_changes_between_members_as_percent_of_their_mean_size": 7.9}}}, {"quantity": "activation energy in the easiest direction less the perfect crystal's, in eV", "methods_and_checks": ["r²SCAN forms and saddles in the DFT code, from a learned potential's search, with the other methods as single points on those structures, scaled to their own lattices. They're at 0 K, with one defect in a small periodic cell. Each activation energy counts from the lowest state in its own cell, so a boundary that binds the mover can have a higher one than the crystal and still carry more. H, B, C, N and O were made to travel only as interstitials. This sort missed its lab check, of activation energies in metals. Differences between guests in one metal were off by 0.41 eV, or 148% of their measured size. Differences between metals' self-diffusion were off by 0.50 eV, or 54% of their measured size. Most guests' measurements are of the triple product, which includes segregation, and were compared with the route's top over the guest in the perfect crystal. The median of three of our higher-energy boundaries stood for a polycrystal. Each was taken in its easiest direction, though a real polycrystal needs the harder ones too."], "members": [{"member": "Σ3 (112)[1-10] symmetric tilt boundary", "r²SCAN": -0.35, "PBEsol": -0.31, "RPBE": -0.29}, {"member": "Σ5 (310)[001] symmetric tilt boundary", "note": "For Zr as an interstitial, or on a site beside an interstitial Mo atom, at the boundary: at its highest point along [001] the two sides have sheared by 0.4 Å, which one defect couldn't do to a wide boundary, so that barrier may depend on the cell's width. For Zr as an interstitial, or on a site beside an interstitial Mo atom, at the boundary: its highest hop along [001] moves 6 atoms at once, by 9.8 Å in all, in a cell only 9.3 Å wide, so its barrier may depend on that width.", "r²SCAN": -1.35, "PBEsol": -1.3, "RPBE": -1.07}, {"member": "Σ3 (111)[1-10] symmetric tilt boundary", "r²SCAN": -1.3, "PBEsol": -1.35, "RPBE": -1.17}, {"member": "Σ9 (114)[1-10] symmetric tilt boundary", "note": "For Zr as an interstitial, or on a site beside an interstitial Mo atom, at the boundary: in this narrow cell it can travel through its periodic image, by a closed row of displaced atoms or by leaving a part of itself behind, which is no lone defect's route. Such forms, and the hops whose proposed paths do so, were set aside. ", "r²SCAN": -0.38, "PBEsol": -0.18, "RPBE": -0.22}, {"member": "Σ5 (210)[001] symmetric tilt boundary", "note": "For Zr in place of Mo, with one Mo vacancy, at the boundary: its highest hop along [001] moves 5 atoms at once, by 10.3 Å in all, in a cell only 7.0 Å wide, so its barrier may depend on that width. For Zr as an interstitial, or on a site beside an interstitial Mo atom, at the boundary: in this narrow cell it can travel through its periodic image, by a closed row of displaced atoms or by leaving a part of itself behind, which is no lone defect's route. Such forms, and the hops whose proposed paths do so, were set aside. ", "r²SCAN": -1.04, "PBEsol": -0.85, "RPBE": -0.81}], "agreement": {"margin": 0.05, "all methods": {"on_each_member's_sign": {"agree": 5, "disagree": 0}, "on_each_pair's_order": {"agree": 8, "disagree": 0, "too_close_to_tell": 2}}, "PBEsol against r²SCAN": {"on_each_member's_sign": {"agree": 5, "disagree": 0}, "on_each_pair's_order": {"agree": 8, "disagree": 0, "too_close_to_tell": 2}, "mean_difference": 0.086, "mean_absolute_difference_as_percent_of_the_mean_size": 12.0, "mean_absolute_difference_in_changes_between_members_as_percent_of_their_mean_size": 22.3}, "RPBE against r²SCAN": {"on_each_member's_sign": {"agree": 5, "disagree": 0}, "on_each_pair's_order": {"agree": 8, "disagree": 0, "too_close_to_tell": 2}, "mean_difference": 0.172, "mean_absolute_difference_as_percent_of_the_mean_size": 19.5, "mean_absolute_difference_in_changes_between_members_as_percent_of_their_mean_size": 18.5}}}, {"quantity": "activation energy of that mover's dilute flux in the easiest direction less the perfect crystal's, in eV (with the segregation energy counted)", "methods_and_checks": ["r²SCAN forms and saddles in the DFT code, from a learned potential's search, with the other methods as single points on those structures, scaled to their own lattices. They're at 0 K, with one defect in a small periodic cell. Each activation energy counts from the lowest state in its own cell, so a boundary that binds the mover can have a higher one than the crystal and still carry more. H, B, C, N and O were made to travel only as interstitials. This sort missed its lab check, of activation energies in metals. Differences between guests in one metal were off by 0.41 eV, or 148% of their measured size. Differences between metals' self-diffusion were off by 0.50 eV, or 54% of their measured size. Most guests' measurements are of the triple product, which includes segregation, and were compared with the route's top over the guest in the perfect crystal. The median of three of our higher-energy boundaries stood for a polycrystal. Each was taken in its easiest direction, though a real polycrystal needs the harder ones too."], "members": [{"member": "Σ3 (112)[1-10] symmetric tilt boundary", "r²SCAN": -0.41, "PBEsol": -0.34, "RPBE": -0.33}, {"member": "Σ5 (310)[001] symmetric tilt boundary", "note": "For Zr as an interstitial, or on a site beside an interstitial Mo atom, at the boundary: at its highest point along [001] the two sides have sheared by 0.4 Å, which one defect couldn't do to a wide boundary, so that barrier may depend on the cell's width. For Zr as an interstitial, or on a site beside an interstitial Mo atom, at the boundary: its highest hop along [001] moves 6 atoms at once, by 9.8 Å in all, in a cell only 9.3 Å wide, so its barrier may depend on that width.", "r²SCAN": -1.82, "PBEsol": -1.74, "RPBE": -1.5}, {"member": "Σ3 (111)[1-10] symmetric tilt boundary", "r²SCAN": -1.88, "PBEsol": -1.84, "RPBE": -1.66}, {"member": "Σ9 (114)[1-10] symmetric tilt boundary", "note": "For Zr as an interstitial, or on a site beside an interstitial Mo atom, at the boundary: in this narrow cell it can travel through its periodic image, by a closed row of displaced atoms or by leaving a part of itself behind, which is no lone defect's route. Such forms, and the hops whose proposed paths do so, were set aside. ", "r²SCAN": -1.89, "PBEsol": -1.6, "RPBE": -1.62}, {"member": "Σ5 (210)[001] symmetric tilt boundary", "note": "For Zr in place of Mo, with one Mo vacancy, at the boundary: its highest hop along [001] moves 5 atoms at once, by 10.3 Å in all, in a cell only 7.0 Å wide, so its barrier may depend on that width. For Zr as an interstitial, or on a site beside an interstitial Mo atom, at the boundary: in this narrow cell it can travel through its periodic image, by a closed row of displaced atoms or by leaving a part of itself behind, which is no lone defect's route. Such forms, and the hops whose proposed paths do so, were set aside. ", "r²SCAN": -1.77, "PBEsol": -1.51, "RPBE": -1.46}], "agreement": {"margin": 0.05, "all methods": {"on_each_member's_sign": {"agree": 5, "disagree": 0}, "on_each_pair's_order": {"agree": 7, "disagree": 1, "too_close_to_tell": 2}}, "PBEsol against r²SCAN": {"on_each_member's_sign": {"agree": 5, "disagree": 0}, "on_each_pair's_order": {"agree": 7, "disagree": 1, "too_close_to_tell": 2}, "mean_difference": 0.148, "mean_absolute_difference_as_percent_of_the_mean_size": 9.5, "mean_absolute_difference_in_changes_between_members_as_percent_of_their_mean_size": 22.5}, "RPBE against r²SCAN": {"on_each_member's_sign": {"agree": 5, "disagree": 0}, "on_each_pair's_order": {"agree": 8, "disagree": 0, "too_close_to_tell": 2}, "mean_difference": 0.24, "mean_absolute_difference_as_percent_of_the_mean_size": 15.4, "mean_absolute_difference_in_changes_between_members_as_percent_of_their_mean_size": 18.6}}}]}